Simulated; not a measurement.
{"series": "Thermal ALD from Ir(CH2CHCH2)3 and O3", "what_changes": "the film or its face", "about": "These values are gathered from the members' own records, and the series may have further members that aren't given here. A pair of members is compared in the methods that have both. The methods disagree on it if two put it in opposite orders, each by more than any stated margin, and it's otherwise too close to tell if one is within that margin. Signs are counted likewise. A percentage is null where the mean size is within the margin. Agreement between methods doesn't show that they're right.", "quantities": [{"quantity": "the lowest temperature at which the film grows, limited or not, in K", "methods_and_checks": ["Our own mean-field simulations of thermal ALD on one face of the film, every 25 °C from 50 to 650 °C, with rate constants from plane-wave DFT: rev-vdW-DF2's structures and vibrations, and each functional's single points. Doses are 10 Pa of the precursor for 2 s and 100 Pa of each co-reactant for 10 s. optB88-vdW is close kin to rev-vdW-DF2, and RPBE has no dispersion, which can give a molecule a false barrier to landing. The model has only the film's own surface and buries free carbon only where a quantity says so, so it can miss the decomposition that ends a real window. It assumes that by-products never return, so that an uphill cycle can run, that a dose of Si or B limits itself, and that just one layer of a compound film can react in a cycle, and mixes freely. It also assumes that H and a co-reactant's own species don't crowd the precursor's, though in DFT's layers they do. Many windows rest on that, so a note gives rev-vdW-DF2's value with shared crowding where it differs. Each cycle has its own list of steps, whose choice can change a carbon-bearing precursor's growth hundreds of times, and decide whether there is any. A full layer can jam, since a step's products need their whole size in it, which can give a false lack of growth. Growth can be very sensitive to those sizes: making one residue 7% smaller cut one cycle's a hundredfold, and giving fragments that differ only in H their own sizes, in place of one, moved some onsets by over 200 K, in several functionals alike. Growth counts as the film's where it's near its composition, the precursor doesn't go on depositing with its residues, and no one foreign solid stays favoured, with over one atom a nm² of its foreign elements on the face, through all the doses (in unlimited growth, the precursor's) of the last cycle, or of most of the last ones where they swing. One usually is after some dose, so a real film may be impure. Growth doesn't count as self-limited where a longer dose of the precursor, or of a co-reactant with Al or Zn, was found to raise the deposit steeply, to several layers. All four functionals put every checked deposition from a halide, a carbonyl or RuO4 too far uphill, by about half of its enthalpy's mean size, so a lack of growth, or etching, may be false even where they agree. This model missed our pass mark against published processes (70% of each outcome right, and temperatures within 50 K, better than guessing their median and 75% in order). So did an earlier version, whose cases guided its changes. It ran at its own doses, on flat faces, and is fitted to no case, but wasn't built blind to any. Growth counted, self-limited or not, at any temperature that the paper tried, unless one foreign solid stayed favoured. The figures are rev-vdW-DF2's. Its new cases are too few for a pass. Of 6 processes that grew the metal, it grew it in 3, but all of those are just old cases with one more dose. In 6 that grew an oxide or a nitride, it grew no metal, but nothing else either. For 7 precursors, its temperatures of decomposition were a mean 219 K from the published ones (42% of the absolute temperature; +162 K with its sign), or 120 K (23%; +40 K) if their carbon can become graphite, against 85 K for guessing their median. Many of the published ones are only upper bounds, and one is disputed. On the old cases, which are no test of the changes, it grew the metal in 19 of the 24 that did (RPBE in 4, and rev-vdW-DF2 in 2 if every adsorbate crowds every other), and wrongly in 3 of the 11 that didn't. It was off by 78 K (16%; +58 K) in 18 lowest reported temperatures of growth, against 47 K for guessing, and by 267 K (50%; +255 K) in 8 of decomposition, or 126 K (24%; +37 K) with graphite, against 86 K. Temperatures outside 50 to 650 °C count as those ends, and without graphite 9 of the 15 precursors didn't decompose below 650 °C. Most of the processes that grew the metal burn the ligands of Ru, Rh or Ir, and none confirms the model's growth from a chloride, or of a silicide or an aluminide. The model also missed our pass mark on published processes for Co, Cu, Ni, Pt, W and four nitrides, with no silicide or aluminide among them. They were listed beforehand, but the model was then changed after runs on closely related cycles, and a few weren't calculated. In rev-vdW-DF2 it grew the metal in 13 of 15 that did (7 if every adsorbate crowds every other, and 4 in RPBE), though two of those were only a Cu precursor's own decomposition. The count stayed at 13 until more of nitrogen's steps were added, which made it 14, but that came after these results had been seen, so the gain is no test. It grew the metal in just 2 of 12 more that had been set aside as poorer tests. It grew a conducting nitride in 2 of 10 that did, and only from 450 °C. Of 28 that gave an oxide, another nitride or nothing, it wrongly grew the conductor in 11 (4 with that crowding), and nothing in 14. With O₂ or O₃ as the only co-reactant, all 12 processes of Co, Cu, Ni and W really gave oxides, but it gave the metal in 7. It was off by a mean 122 K (23% of the absolute temperature; +89 K with its sign) in 11 lowest reported temperatures of growth, most of all on the nitrides, against 79 K for guessing their median. In 11 temperatures of decomposition, many only bounds and none on Cu or Ni, it was off by 264 K (51%; +264 K), or 135 K (26%; +84 K) with graphite, against 66 K. Those figures count as 650 °C the 2 that didn't grow below that, and the 7 that didn't decompose (1 with graphite)."], "members": [{"member": "Ir(100)", "note": "None up to 923 K in RPBE. With shared crowding, none. The cycles already deposit from 423 K in r²SCAN+rVV10 (solid IrO2), and only the favouring of that solid keeps this from counting. How much of it would form wasn't calculated. At 250 °C rev-vdW-DF2 favours solid C after Ir(CH2CHCH2)3, by 0.52 eV an atom; and IrO2 after O3, by 0.47 eV an atom. The model keeps such atoms on top, for another dose to remove, so a real film may be less pure, or that solid. The precursor's carbon has no sink in the model's main runs, so any that stays shuts the face, and limits the growth by assumption. A lack of deposition by the precursor alone, or a window's upper end, is therefore no sign that it's stable. In the other limit, if its carbon can also become graphite with no barrier, which may be too easy, the precursor alone first goes on depositing at 150 °C in rev-vdW-DF2. Only bare C atoms and chains become graphite, so any other fragments can jam the face, and delay that by over 100 K. IrO2 or IrO3 leaves as fast as its vapour pressure in the model allows at 325 to 650 °C in rev-vdW-DF2; 500 to 650 °C in r²SCAN+rVV10; 350 to 650 °C in optB88-vdW. That rate is an upper bound, and the pressure can be several powers of ten off, so any etching, onset or end of growth there is unsure. Up to 400 °C the film is etched as IrO3 in only some functionals (375 to 400 °C in rev-vdW-DF2; 400 °C in optB88-vdW; 50 to 400 °C in RPBE), so that may be their error. At 50 °C that gas's vapour pressure is about 1e-21 Pa in rev-vdW-DF2, 1e-30 Pa in r²SCAN+rVV10, 1e-22 Pa in optB88-vdW and 1e2 Pa in RPBE.", "rev-vdW-DF2": 398.0, "r²SCAN+rVV10": 448.0, "optB88-vdW": 398.0}, {"member": "Ir(111)", "note": "None up to 923 K in RPBE. With shared crowding, 623 K. The cycles already deposit from 348 K in rev-vdW-DF2 (solid IrO2), 348 K in r²SCAN+rVV10 (solid IrO2) and 398 K in optB88-vdW (solid IrO2), and only the favouring of that solid keeps this from counting. How much of it would form wasn't calculated. At 275 °C rev-vdW-DF2 favours solid C after Ir(CH2CHCH2)3, by 1.06 eV an atom; and IrO2 after O3, by 1.02 eV an atom. The model keeps such atoms on top, for another dose to remove, so a real film may be less pure, or that solid. As the precursor lands, a ligand already lets go of much of its hold on the metal, so its binding includes that, and its first barriers aren't those of the whole molecule. Whether a search finds such a form is partly chance, and can make similar precursors' binding differ by over 2 eV. The precursor's carbon has no sink in the model's main runs, so any that stays shuts the face, and limits the growth by assumption. A lack of deposition by the precursor alone, or a window's upper end, is therefore no sign that it's stable. In the other limit, if its carbon can also become graphite with no barrier, which may be too easy, the precursor alone first goes on depositing at 200 °C in rev-vdW-DF2. Only bare C atoms and chains become graphite, so any other fragments can jam the face, and delay that by over 100 K. IrO2 or IrO3 leaves as fast as its vapour pressure in the model allows at 325 to 350 and 425 to 650 °C in rev-vdW-DF2; 500 to 650 °C in r²SCAN+rVV10; 325 to 650 °C in optB88-vdW. That rate is an upper bound, and the pressure can be several powers of ten off, so any etching, onset or end of growth there is unsure. Up to 400 °C the film is etched as IrO3 in only some functionals (50 to 400 °C in RPBE), so that may be their error. At 50 °C that gas's vapour pressure is about 1e-21 Pa in rev-vdW-DF2, 1e-30 Pa in r²SCAN+rVV10, 1e-22 Pa in optB88-vdW and 1e2 Pa in RPBE. Near or below the simulated amounts of O*, DFT's layers rebuild the face or react, so their saturation is unsure, and a real face may go on reacting.", "rev-vdW-DF2": 423.0, "r²SCAN+rVV10": 448.0, "optB88-vdW": 423.0}, {"member": "Ir(211)", "note": "None up to 923 K in RPBE. With shared crowding, none. The cycles already deposit from 498 K in rev-vdW-DF2 (solid IrO2), and only the favouring of that solid keeps this from counting. How much of it would form wasn't calculated. At 275 °C rev-vdW-DF2 favours solid C after Ir(CH2CHCH2)3, by 1.13 eV an atom; and IrO2 after O3, by 1.11 eV an atom. The model keeps such atoms on top, for another dose to remove, so a real film may be less pure, or that solid. In the model all sites are alike, and each fragment and top has the best place that was found, so on this face every site can act as the step's edge, and the terraces have no paths of their own. As the precursor lands, a ligand already lets go of much of its hold on the metal, so its binding includes that, and its first barriers aren't those of the whole molecule. Whether a search finds such a form is partly chance, and can make similar precursors' binding differ by over 2 eV. The precursor's carbon has no sink in the model's main runs, so any that stays shuts the face, and limits the growth by assumption. A lack of deposition by the precursor alone, or a window's upper end, is therefore no sign that it's stable. In the other limit, if its carbon can also become graphite with no barrier, which may be too easy, the precursor alone first goes on depositing at 50 °C in rev-vdW-DF2. Only bare C atoms and chains become graphite, so any other fragments can jam the face, and delay that by over 100 K. IrO2 or IrO3 leaves as fast as its vapour pressure in the model allows at 325 and 400 to 650 °C in rev-vdW-DF2; 500 to 650 °C in r²SCAN+rVV10; 325 to 650 °C in optB88-vdW; 75 °C in RPBE. That rate is an upper bound, and the pressure can be several powers of ten off, so any etching, onset or end of growth there is unsure. Growth counts as self-limited at 325 °C in r²SCAN+rVV10; 300 °C in optB88-vdW, though it's unlimited at a lower temperature. Only thresholds tell the two apart, so it may still rise in step with the dose. At 250 °C in rev-vdW-DF2; 250 to 275 °C in r²SCAN+rVV10; 250 °C in optB88-vdW the cycles don't settle, but swing, and their mean is given. Such swings need the model's uniform layer, and may not be real. Up to 400 °C the film is etched as IrO3 in only some functionals (50 to 400 °C in RPBE), so that may be their error. At 50 °C that gas's vapour pressure is about 1e-21 Pa in rev-vdW-DF2, 1e-30 Pa in r²SCAN+rVV10, 1e-22 Pa in optB88-vdW and 1e2 Pa in RPBE. In rev-vdW-DF2 at 50 to 100 and 175 to 475 °C the cycles leave over 1.5 units of adsorbed oxide on each nm². It's crowded by its footprint, a rough rule on which the growth can depend strongly. Near or below the simulated amounts of O*, DFT's layers rebuild the face or react, so their saturation is unsure, and a real face may go on reacting.", "rev-vdW-DF2": 523.0, "r²SCAN+rVV10": 523.0, "optB88-vdW": 523.0}], "agreement": {"margin": 25.0, "all methods": {"on_each_member's_sign": {"agree": 3, "disagree": 0}, "on_each_pair's_order": {"agree": 2, "disagree": 0, "too_close_to_tell": 1}}, "r²SCAN+rVV10 against rev-vdW-DF2": {"on_each_member's_sign": {"agree": 3, "disagree": 0}, "on_each_pair's_order": {"agree": 2, "disagree": 0, "too_close_to_tell": 1}, "mean_difference": 25.0, "mean_absolute_difference_as_percent_of_the_mean_size": 5.6, "mean_absolute_difference_in_changes_between_members_as_percent_of_their_mean_size": 40.0}, "optB88-vdW against rev-vdW-DF2": {"on_each_member's_sign": {"agree": 3, "disagree": 0}, "on_each_pair's_order": {"agree": 2, "disagree": 0, "too_close_to_tell": 1}, "mean_difference": 0.0, "mean_absolute_difference_as_percent_of_the_mean_size": 0.0, "mean_absolute_difference_in_changes_between_members_as_percent_of_their_mean_size": 0.0}}}, {"quantity": "the lowest temperature at which the precursor by itself goes on depositing its metal, or a carbide, nitride, oxide or phosphide of it, in K", "methods_and_checks": ["Our own mean-field simulations of thermal ALD on one face of the film, every 25 °C from 50 to 650 °C, with rate constants from plane-wave DFT: rev-vdW-DF2's structures and vibrations, and each functional's single points. Doses are 10 Pa of the precursor for 2 s and 100 Pa of each co-reactant for 10 s. optB88-vdW is close kin to rev-vdW-DF2, and RPBE has no dispersion, which can give a molecule a false barrier to landing. The model has only the film's own surface and buries free carbon only where a quantity says so, so it can miss the decomposition that ends a real window. It assumes that by-products never return, so that an uphill cycle can run, that a dose of Si or B limits itself, and that just one layer of a compound film can react in a cycle, and mixes freely. It also assumes that H and a co-reactant's own species don't crowd the precursor's, though in DFT's layers they do. Many windows rest on that, so a note gives rev-vdW-DF2's value with shared crowding where it differs. Each cycle has its own list of steps, whose choice can change a carbon-bearing precursor's growth hundreds of times, and decide whether there is any. A full layer can jam, since a step's products need their whole size in it, which can give a false lack of growth. Growth can be very sensitive to those sizes: making one residue 7% smaller cut one cycle's a hundredfold, and giving fragments that differ only in H their own sizes, in place of one, moved some onsets by over 200 K, in several functionals alike. Growth counts as the film's where it's near its composition, the precursor doesn't go on depositing with its residues, and no one foreign solid stays favoured, with over one atom a nm² of its foreign elements on the face, through all the doses (in unlimited growth, the precursor's) of the last cycle, or of most of the last ones where they swing. One usually is after some dose, so a real film may be impure. Growth doesn't count as self-limited where a longer dose of the precursor, or of a co-reactant with Al or Zn, was found to raise the deposit steeply, to several layers. All four functionals put every checked deposition from a halide, a carbonyl or RuO4 too far uphill, by about half of its enthalpy's mean size, so a lack of growth, or etching, may be false even where they agree. This model missed our pass mark against published processes (70% of each outcome right, and temperatures within 50 K, better than guessing their median and 75% in order). So did an earlier version, whose cases guided its changes. It ran at its own doses, on flat faces, and is fitted to no case, but wasn't built blind to any. Growth counted, self-limited or not, at any temperature that the paper tried, unless one foreign solid stayed favoured. The figures are rev-vdW-DF2's. Its new cases are too few for a pass. Of 6 processes that grew the metal, it grew it in 3, but all of those are just old cases with one more dose. In 6 that grew an oxide or a nitride, it grew no metal, but nothing else either. For 7 precursors, its temperatures of decomposition were a mean 219 K from the published ones (42% of the absolute temperature; +162 K with its sign), or 120 K (23%; +40 K) if their carbon can become graphite, against 85 K for guessing their median. Many of the published ones are only upper bounds, and one is disputed. On the old cases, which are no test of the changes, it grew the metal in 19 of the 24 that did (RPBE in 4, and rev-vdW-DF2 in 2 if every adsorbate crowds every other), and wrongly in 3 of the 11 that didn't. It was off by 78 K (16%; +58 K) in 18 lowest reported temperatures of growth, against 47 K for guessing, and by 267 K (50%; +255 K) in 8 of decomposition, or 126 K (24%; +37 K) with graphite, against 86 K. Temperatures outside 50 to 650 °C count as those ends, and without graphite 9 of the 15 precursors didn't decompose below 650 °C. Most of the processes that grew the metal burn the ligands of Ru, Rh or Ir, and none confirms the model's growth from a chloride, or of a silicide or an aluminide. The model also missed our pass mark on published processes for Co, Cu, Ni, Pt, W and four nitrides, with no silicide or aluminide among them. They were listed beforehand, but the model was then changed after runs on closely related cycles, and a few weren't calculated. In rev-vdW-DF2 it grew the metal in 13 of 15 that did (7 if every adsorbate crowds every other, and 4 in RPBE), though two of those were only a Cu precursor's own decomposition. The count stayed at 13 until more of nitrogen's steps were added, which made it 14, but that came after these results had been seen, so the gain is no test. It grew the metal in just 2 of 12 more that had been set aside as poorer tests. It grew a conducting nitride in 2 of 10 that did, and only from 450 °C. Of 28 that gave an oxide, another nitride or nothing, it wrongly grew the conductor in 11 (4 with that crowding), and nothing in 14. With O₂ or O₃ as the only co-reactant, all 12 processes of Co, Cu, Ni and W really gave oxides, but it gave the metal in 7. It was off by a mean 122 K (23% of the absolute temperature; +89 K with its sign) in 11 lowest reported temperatures of growth, most of all on the nitrides, against 79 K for guessing their median. In 11 temperatures of decomposition, many only bounds and none on Cu or Ni, it was off by 264 K (51%; +264 K), or 135 K (26%; +84 K) with graphite, against 66 K. Those figures count as 650 °C the 2 that didn't grow below that, and the 7 that didn't decompose (1 with graphite)."], "members": [{"member": "Ir(100)", "note": "No temperature can be given in rev-vdW-DF2, r²SCAN+rVV10, optB88-vdW and RPBE. The precursor's carbon has no sink in the model's main runs, so any that stays shuts the face, and limits the growth by assumption. A lack of deposition by the precursor alone, or a window's upper end, is therefore no sign that it's stable. In the other limit, if its carbon can also become graphite with no barrier, which may be too easy, the precursor alone first goes on depositing at 150 °C in rev-vdW-DF2. Only bare C atoms and chains become graphite, so any other fragments can jam the face, and delay that by over 100 K."}, {"member": "Ir(111)", "note": "No temperature can be given in RPBE. With shared crowding, 623 K. As the precursor lands, a ligand already lets go of much of its hold on the metal, so its binding includes that, and its first barriers aren't those of the whole molecule. Whether a search finds such a form is partly chance, and can make similar precursors' binding differ by over 2 eV. The precursor's carbon has no sink in the model's main runs, so any that stays shuts the face, and limits the growth by assumption. A lack of deposition by the precursor alone, or a window's upper end, is therefore no sign that it's stable. In the other limit, if its carbon can also become graphite with no barrier, which may be too easy, the precursor alone first goes on depositing at 200 °C in rev-vdW-DF2. Only bare C atoms and chains become graphite, so any other fragments can jam the face, and delay that by over 100 K.", "rev-vdW-DF2": 673.0, "r²SCAN+rVV10": 573.0, "optB88-vdW": 648.0}, {"member": "Ir(211)", "note": "Perhaps lower in rev-vdW-DF2, r²SCAN+rVV10 and optB88-vdW. In the model all sites are alike, and each fragment and top has the best place that was found, so on this face every site can act as the step's edge, and the terraces have no paths of their own. As the precursor lands, a ligand already lets go of much of its hold on the metal, so its binding includes that, and its first barriers aren't those of the whole molecule. Whether a search finds such a form is partly chance, and can make similar precursors' binding differ by over 2 eV. The precursor's carbon has no sink in the model's main runs, so any that stays shuts the face, and limits the growth by assumption. A lack of deposition by the precursor alone, or a window's upper end, is therefore no sign that it's stable. In the other limit, if its carbon can also become graphite with no barrier, which may be too easy, the precursor alone first goes on depositing at 50 °C in rev-vdW-DF2. Only bare C atoms and chains become graphite, so any other fragments can jam the face, and delay that by over 100 K.", "rev-vdW-DF2": 323.0, "r²SCAN+rVV10": 323.0, "optB88-vdW": 323.0, "RPBE": 523.0}], "agreement": {"margin": 25.0, "all methods but RPBE": {"on_each_member's_sign": {"agree": 2, "disagree": 0}, "on_each_pair's_order": {"agree": 1, "disagree": 0}}, "all methods": {"on_each_member's_sign": {"agree": 2, "disagree": 0}, "on_each_pair's_order": {"agree": 1, "disagree": 0}}, "r²SCAN+rVV10 against rev-vdW-DF2": {"on_each_member's_sign": {"agree": 2, "disagree": 0}, "on_each_pair's_order": {"agree": 1, "disagree": 0}, "mean_difference": -50.0, "mean_absolute_difference_as_percent_of_the_mean_size": 10.0, "mean_absolute_difference_in_changes_between_members_as_percent_of_their_mean_size": 28.6}, "optB88-vdW against rev-vdW-DF2": {"on_each_member's_sign": {"agree": 2, "disagree": 0}, "on_each_pair's_order": {"agree": 1, "disagree": 0}, "mean_difference": -12.5, "mean_absolute_difference_as_percent_of_the_mean_size": 2.5, "mean_absolute_difference_in_changes_between_members_as_percent_of_their_mean_size": 7.1}}}, {"quantity": "the lowest temperature at which one dose of the precursor by itself leaves a C atom a nm² in broken ligands, in K", "methods_and_checks": ["Our own mean-field simulations of thermal ALD on one face of the film, every 25 °C from 50 to 650 °C, with rate constants from plane-wave DFT: rev-vdW-DF2's structures and vibrations, and each functional's single points. Doses are 10 Pa of the precursor for 2 s and 100 Pa of each co-reactant for 10 s. optB88-vdW is close kin to rev-vdW-DF2, and RPBE has no dispersion, which can give a molecule a false barrier to landing. The model has only the film's own surface and buries free carbon only where a quantity says so, so it can miss the decomposition that ends a real window. It assumes that by-products never return, so that an uphill cycle can run, that a dose of Si or B limits itself, and that just one layer of a compound film can react in a cycle, and mixes freely. It also assumes that H and a co-reactant's own species don't crowd the precursor's, though in DFT's layers they do. Many windows rest on that, so a note gives rev-vdW-DF2's value with shared crowding where it differs. Each cycle has its own list of steps, whose choice can change a carbon-bearing precursor's growth hundreds of times, and decide whether there is any. A full layer can jam, since a step's products need their whole size in it, which can give a false lack of growth. Growth can be very sensitive to those sizes: making one residue 7% smaller cut one cycle's a hundredfold, and giving fragments that differ only in H their own sizes, in place of one, moved some onsets by over 200 K, in several functionals alike. Growth counts as the film's where it's near its composition, the precursor doesn't go on depositing with its residues, and no one foreign solid stays favoured, with over one atom a nm² of its foreign elements on the face, through all the doses (in unlimited growth, the precursor's) of the last cycle, or of most of the last ones where they swing. One usually is after some dose, so a real film may be impure. Growth doesn't count as self-limited where a longer dose of the precursor, or of a co-reactant with Al or Zn, was found to raise the deposit steeply, to several layers. All four functionals put every checked deposition from a halide, a carbonyl or RuO4 too far uphill, by about half of its enthalpy's mean size, so a lack of growth, or etching, may be false even where they agree. This model missed our pass mark against published processes (70% of each outcome right, and temperatures within 50 K, better than guessing their median and 75% in order). So did an earlier version, whose cases guided its changes. It ran at its own doses, on flat faces, and is fitted to no case, but wasn't built blind to any. Growth counted, self-limited or not, at any temperature that the paper tried, unless one foreign solid stayed favoured. The figures are rev-vdW-DF2's. Its new cases are too few for a pass. Of 6 processes that grew the metal, it grew it in 3, but all of those are just old cases with one more dose. In 6 that grew an oxide or a nitride, it grew no metal, but nothing else either. For 7 precursors, its temperatures of decomposition were a mean 219 K from the published ones (42% of the absolute temperature; +162 K with its sign), or 120 K (23%; +40 K) if their carbon can become graphite, against 85 K for guessing their median. Many of the published ones are only upper bounds, and one is disputed. On the old cases, which are no test of the changes, it grew the metal in 19 of the 24 that did (RPBE in 4, and rev-vdW-DF2 in 2 if every adsorbate crowds every other), and wrongly in 3 of the 11 that didn't. It was off by 78 K (16%; +58 K) in 18 lowest reported temperatures of growth, against 47 K for guessing, and by 267 K (50%; +255 K) in 8 of decomposition, or 126 K (24%; +37 K) with graphite, against 86 K. Temperatures outside 50 to 650 °C count as those ends, and without graphite 9 of the 15 precursors didn't decompose below 650 °C. Most of the processes that grew the metal burn the ligands of Ru, Rh or Ir, and none confirms the model's growth from a chloride, or of a silicide or an aluminide. The model also missed our pass mark on published processes for Co, Cu, Ni, Pt, W and four nitrides, with no silicide or aluminide among them. They were listed beforehand, but the model was then changed after runs on closely related cycles, and a few weren't calculated. In rev-vdW-DF2 it grew the metal in 13 of 15 that did (7 if every adsorbate crowds every other, and 4 in RPBE), though two of those were only a Cu precursor's own decomposition. The count stayed at 13 until more of nitrogen's steps were added, which made it 14, but that came after these results had been seen, so the gain is no test. It grew the metal in just 2 of 12 more that had been set aside as poorer tests. It grew a conducting nitride in 2 of 10 that did, and only from 450 °C. Of 28 that gave an oxide, another nitride or nothing, it wrongly grew the conductor in 11 (4 with that crowding), and nothing in 14. With O₂ or O₃ as the only co-reactant, all 12 processes of Co, Cu, Ni and W really gave oxides, but it gave the metal in 7. It was off by a mean 122 K (23% of the absolute temperature; +89 K with its sign) in 11 lowest reported temperatures of growth, most of all on the nitrides, against 79 K for guessing their median. In 11 temperatures of decomposition, many only bounds and none on Cu or Ni, it was off by 264 K (51%; +264 K), or 135 K (26%; +84 K) with graphite, against 66 K. Those figures count as 650 °C the 2 that didn't grow below that, and the 7 that didn't decompose (1 with graphite)."], "members": [{"member": "Ir(100)", "note": "Perhaps lower in rev-vdW-DF2, r²SCAN+rVV10 and optB88-vdW. The precursor's carbon has no sink in the model's main runs, so any that stays shuts the face, and limits the growth by assumption. A lack of deposition by the precursor alone, or a window's upper end, is therefore no sign that it's stable. In the other limit, if its carbon can also become graphite with no barrier, which may be too easy, the precursor alone first goes on depositing at 150 °C in rev-vdW-DF2. Only bare C atoms and chains become graphite, so any other fragments can jam the face, and delay that by over 100 K.", "rev-vdW-DF2": 323.0, "r²SCAN+rVV10": 323.0, "optB88-vdW": 323.0, "RPBE": 698.0}, {"member": "Ir(111)", "note": "None up to 923 K in RPBE. Perhaps lower in rev-vdW-DF2, r²SCAN+rVV10 and optB88-vdW. As the precursor lands, a ligand already lets go of much of its hold on the metal, so its binding includes that, and its first barriers aren't those of the whole molecule. Whether a search finds such a form is partly chance, and can make similar precursors' binding differ by over 2 eV. The precursor's carbon has no sink in the model's main runs, so any that stays shuts the face, and limits the growth by assumption. A lack of deposition by the precursor alone, or a window's upper end, is therefore no sign that it's stable. In the other limit, if its carbon can also become graphite with no barrier, which may be too easy, the precursor alone first goes on depositing at 200 °C in rev-vdW-DF2. Only bare C atoms and chains become graphite, so any other fragments can jam the face, and delay that by over 100 K.", "rev-vdW-DF2": 323.0, "r²SCAN+rVV10": 323.0, "optB88-vdW": 323.0}, {"member": "Ir(211)", "note": "Perhaps lower in rev-vdW-DF2, r²SCAN+rVV10, optB88-vdW and RPBE. In the model all sites are alike, and each fragment and top has the best place that was found, so on this face every site can act as the step's edge, and the terraces have no paths of their own. As the precursor lands, a ligand already lets go of much of its hold on the metal, so its binding includes that, and its first barriers aren't those of the whole molecule. Whether a search finds such a form is partly chance, and can make similar precursors' binding differ by over 2 eV. The precursor's carbon has no sink in the model's main runs, so any that stays shuts the face, and limits the growth by assumption. A lack of deposition by the precursor alone, or a window's upper end, is therefore no sign that it's stable. In the other limit, if its carbon can also become graphite with no barrier, which may be too easy, the precursor alone first goes on depositing at 50 °C in rev-vdW-DF2. Only bare C atoms and chains become graphite, so any other fragments can jam the face, and delay that by over 100 K.", "rev-vdW-DF2": 323.0, "r²SCAN+rVV10": 323.0, "optB88-vdW": 323.0, "RPBE": 323.0}], "agreement": {"margin": 25.0, "all methods but RPBE": {"on_each_member's_sign": {"agree": 3, "disagree": 0}, "on_each_pair's_order": {"agree": 0, "disagree": 0, "too_close_to_tell": 3}}, "all methods": {"on_each_member's_sign": {"agree": 3, "disagree": 0}, "on_each_pair's_order": {"agree": 0, "disagree": 0, "too_close_to_tell": 3}}, "r²SCAN+rVV10 against rev-vdW-DF2": {"on_each_member's_sign": {"agree": 3, "disagree": 0}, "on_each_pair's_order": {"agree": 0, "disagree": 0, "too_close_to_tell": 3}, "mean_difference": 0.0, "mean_absolute_difference_as_percent_of_the_mean_size": 0.0, "mean_absolute_difference_in_changes_between_members_as_percent_of_their_mean_size": null}, "optB88-vdW against rev-vdW-DF2": {"on_each_member's_sign": {"agree": 3, "disagree": 0}, "on_each_pair's_order": {"agree": 0, "disagree": 0, "too_close_to_tell": 3}, "mean_difference": 0.0, "mean_absolute_difference_as_percent_of_the_mean_size": 0.0, "mean_absolute_difference_in_changes_between_members_as_percent_of_their_mean_size": null}, "RPBE against rev-vdW-DF2": {"on_each_member's_sign": {"agree": 2, "disagree": 0}, "on_each_pair's_order": {"agree": 0, "disagree": 0, "too_close_to_tell": 1}, "mean_difference": 188.0, "mean_absolute_difference_as_percent_of_the_mean_size": 58.0, "mean_absolute_difference_in_changes_between_members_as_percent_of_their_mean_size": null}}}, {"quantity": "the lowest temperature at which the precursor by itself goes on depositing if its carbon can also become graphite with no barrier, in K", "methods_and_checks": ["Our own mean-field simulations of thermal ALD on one face of the film, every 25 °C from 50 to 650 °C, with rate constants from plane-wave DFT: rev-vdW-DF2's structures and vibrations, and each functional's single points. Doses are 10 Pa of the precursor for 2 s and 100 Pa of each co-reactant for 10 s. optB88-vdW is close kin to rev-vdW-DF2, and RPBE has no dispersion, which can give a molecule a false barrier to landing. The model has only the film's own surface and buries free carbon only where a quantity says so, so it can miss the decomposition that ends a real window. It assumes that by-products never return, so that an uphill cycle can run, that a dose of Si or B limits itself, and that just one layer of a compound film can react in a cycle, and mixes freely. It also assumes that H and a co-reactant's own species don't crowd the precursor's, though in DFT's layers they do. Many windows rest on that, so a note gives rev-vdW-DF2's value with shared crowding where it differs. Each cycle has its own list of steps, whose choice can change a carbon-bearing precursor's growth hundreds of times, and decide whether there is any. A full layer can jam, since a step's products need their whole size in it, which can give a false lack of growth. Growth can be very sensitive to those sizes: making one residue 7% smaller cut one cycle's a hundredfold, and giving fragments that differ only in H their own sizes, in place of one, moved some onsets by over 200 K, in several functionals alike. Growth counts as the film's where it's near its composition, the precursor doesn't go on depositing with its residues, and no one foreign solid stays favoured, with over one atom a nm² of its foreign elements on the face, through all the doses (in unlimited growth, the precursor's) of the last cycle, or of most of the last ones where they swing. One usually is after some dose, so a real film may be impure. Growth doesn't count as self-limited where a longer dose of the precursor, or of a co-reactant with Al or Zn, was found to raise the deposit steeply, to several layers. All four functionals put every checked deposition from a halide, a carbonyl or RuO4 too far uphill, by about half of its enthalpy's mean size, so a lack of growth, or etching, may be false even where they agree. This model missed our pass mark against published processes (70% of each outcome right, and temperatures within 50 K, better than guessing their median and 75% in order). So did an earlier version, whose cases guided its changes. It ran at its own doses, on flat faces, and is fitted to no case, but wasn't built blind to any. Growth counted, self-limited or not, at any temperature that the paper tried, unless one foreign solid stayed favoured. The figures are rev-vdW-DF2's. Its new cases are too few for a pass. Of 6 processes that grew the metal, it grew it in 3, but all of those are just old cases with one more dose. In 6 that grew an oxide or a nitride, it grew no metal, but nothing else either. For 7 precursors, its temperatures of decomposition were a mean 219 K from the published ones (42% of the absolute temperature; +162 K with its sign), or 120 K (23%; +40 K) if their carbon can become graphite, against 85 K for guessing their median. Many of the published ones are only upper bounds, and one is disputed. On the old cases, which are no test of the changes, it grew the metal in 19 of the 24 that did (RPBE in 4, and rev-vdW-DF2 in 2 if every adsorbate crowds every other), and wrongly in 3 of the 11 that didn't. It was off by 78 K (16%; +58 K) in 18 lowest reported temperatures of growth, against 47 K for guessing, and by 267 K (50%; +255 K) in 8 of decomposition, or 126 K (24%; +37 K) with graphite, against 86 K. Temperatures outside 50 to 650 °C count as those ends, and without graphite 9 of the 15 precursors didn't decompose below 650 °C. Most of the processes that grew the metal burn the ligands of Ru, Rh or Ir, and none confirms the model's growth from a chloride, or of a silicide or an aluminide. The model also missed our pass mark on published processes for Co, Cu, Ni, Pt, W and four nitrides, with no silicide or aluminide among them. They were listed beforehand, but the model was then changed after runs on closely related cycles, and a few weren't calculated. In rev-vdW-DF2 it grew the metal in 13 of 15 that did (7 if every adsorbate crowds every other, and 4 in RPBE), though two of those were only a Cu precursor's own decomposition. The count stayed at 13 until more of nitrogen's steps were added, which made it 14, but that came after these results had been seen, so the gain is no test. It grew the metal in just 2 of 12 more that had been set aside as poorer tests. It grew a conducting nitride in 2 of 10 that did, and only from 450 °C. Of 28 that gave an oxide, another nitride or nothing, it wrongly grew the conductor in 11 (4 with that crowding), and nothing in 14. With O₂ or O₃ as the only co-reactant, all 12 processes of Co, Cu, Ni and W really gave oxides, but it gave the metal in 7. It was off by a mean 122 K (23% of the absolute temperature; +89 K with its sign) in 11 lowest reported temperatures of growth, most of all on the nitrides, against 79 K for guessing their median. In 11 temperatures of decomposition, many only bounds and none on Cu or Ni, it was off by 264 K (51%; +264 K), or 135 K (26%; +84 K) with graphite, against 66 K. Those figures count as 650 °C the 2 that didn't grow below that, and the 7 that didn't decompose (1 with graphite)."], "members": [{"member": "Ir(100)", "note": "No temperature can be given in RPBE. With shared crowding, 473 K. The precursor's carbon has no sink in the model's main runs, so any that stays shuts the face, and limits the growth by assumption. A lack of deposition by the precursor alone, or a window's upper end, is therefore no sign that it's stable. In the other limit, if its carbon can also become graphite with no barrier, which may be too easy, the precursor alone first goes on depositing at 150 °C in rev-vdW-DF2. Only bare C atoms and chains become graphite, so any other fragments can jam the face, and delay that by over 100 K.", "rev-vdW-DF2": 423.0, "r²SCAN+rVV10": 448.0, "optB88-vdW": 423.0}, {"member": "Ir(111)", "note": "No temperature can be given in RPBE. As the precursor lands, a ligand already lets go of much of its hold on the metal, so its binding includes that, and its first barriers aren't those of the whole molecule. Whether a search finds such a form is partly chance, and can make similar precursors' binding differ by over 2 eV. The precursor's carbon has no sink in the model's main runs, so any that stays shuts the face, and limits the growth by assumption. A lack of deposition by the precursor alone, or a window's upper end, is therefore no sign that it's stable. In the other limit, if its carbon can also become graphite with no barrier, which may be too easy, the precursor alone first goes on depositing at 200 °C in rev-vdW-DF2. Only bare C atoms and chains become graphite, so any other fragments can jam the face, and delay that by over 100 K.", "rev-vdW-DF2": 473.0, "r²SCAN+rVV10": 523.0, "optB88-vdW": 473.0}, {"member": "Ir(211)", "note": "Perhaps lower in rev-vdW-DF2, r²SCAN+rVV10 and optB88-vdW. In the model all sites are alike, and each fragment and top has the best place that was found, so on this face every site can act as the step's edge, and the terraces have no paths of their own. As the precursor lands, a ligand already lets go of much of its hold on the metal, so its binding includes that, and its first barriers aren't those of the whole molecule. Whether a search finds such a form is partly chance, and can make similar precursors' binding differ by over 2 eV. The precursor's carbon has no sink in the model's main runs, so any that stays shuts the face, and limits the growth by assumption. A lack of deposition by the precursor alone, or a window's upper end, is therefore no sign that it's stable. In the other limit, if its carbon can also become graphite with no barrier, which may be too easy, the precursor alone first goes on depositing at 50 °C in rev-vdW-DF2. Only bare C atoms and chains become graphite, so any other fragments can jam the face, and delay that by over 100 K.", "rev-vdW-DF2": 323.0, "r²SCAN+rVV10": 323.0, "optB88-vdW": 323.0, "RPBE": 523.0}], "agreement": {"margin": 25.0, "all methods but RPBE": {"on_each_member's_sign": {"agree": 3, "disagree": 0}, "on_each_pair's_order": {"agree": 3, "disagree": 0}}, "all methods": {"on_each_member's_sign": {"agree": 3, "disagree": 0}, "on_each_pair's_order": {"agree": 3, "disagree": 0}}, "r²SCAN+rVV10 against rev-vdW-DF2": {"on_each_member's_sign": {"agree": 3, "disagree": 0}, "on_each_pair's_order": {"agree": 3, "disagree": 0}, "mean_difference": 25.0, "mean_absolute_difference_as_percent_of_the_mean_size": 6.2, "mean_absolute_difference_in_changes_between_members_as_percent_of_their_mean_size": 33.3}, "optB88-vdW against rev-vdW-DF2": {"on_each_member's_sign": {"agree": 3, "disagree": 0}, "on_each_pair's_order": {"agree": 3, "disagree": 0}, "mean_difference": 0.0, "mean_absolute_difference_as_percent_of_the_mean_size": 0.0, "mean_absolute_difference_in_changes_between_members_as_percent_of_their_mean_size": 0.0}}}, {"quantity": "the width of the film's window of self-limited growth up to 400 °C, in K (25 for each temperature in it)", "methods_and_checks": ["Our own mean-field simulations of thermal ALD on one face of the film, every 25 °C from 50 to 650 °C, with rate constants from plane-wave DFT: rev-vdW-DF2's structures and vibrations, and each functional's single points. Doses are 10 Pa of the precursor for 2 s and 100 Pa of each co-reactant for 10 s. optB88-vdW is close kin to rev-vdW-DF2, and RPBE has no dispersion, which can give a molecule a false barrier to landing. The model has only the film's own surface and buries free carbon only where a quantity says so, so it can miss the decomposition that ends a real window. It assumes that by-products never return, so that an uphill cycle can run, that a dose of Si or B limits itself, and that just one layer of a compound film can react in a cycle, and mixes freely. It also assumes that H and a co-reactant's own species don't crowd the precursor's, though in DFT's layers they do. Many windows rest on that, so a note gives rev-vdW-DF2's value with shared crowding where it differs. Each cycle has its own list of steps, whose choice can change a carbon-bearing precursor's growth hundreds of times, and decide whether there is any. A full layer can jam, since a step's products need their whole size in it, which can give a false lack of growth. Growth can be very sensitive to those sizes: making one residue 7% smaller cut one cycle's a hundredfold, and giving fragments that differ only in H their own sizes, in place of one, moved some onsets by over 200 K, in several functionals alike. Growth counts as the film's where it's near its composition, the precursor doesn't go on depositing with its residues, and no one foreign solid stays favoured, with over one atom a nm² of its foreign elements on the face, through all the doses (in unlimited growth, the precursor's) of the last cycle, or of most of the last ones where they swing. One usually is after some dose, so a real film may be impure. Growth doesn't count as self-limited where a longer dose of the precursor, or of a co-reactant with Al or Zn, was found to raise the deposit steeply, to several layers. All four functionals put every checked deposition from a halide, a carbonyl or RuO4 too far uphill, by about half of its enthalpy's mean size, so a lack of growth, or etching, may be false even where they agree. This model missed our pass mark against published processes (70% of each outcome right, and temperatures within 50 K, better than guessing their median and 75% in order). So did an earlier version, whose cases guided its changes. It ran at its own doses, on flat faces, and is fitted to no case, but wasn't built blind to any. Growth counted, self-limited or not, at any temperature that the paper tried, unless one foreign solid stayed favoured. The figures are rev-vdW-DF2's. Its new cases are too few for a pass. Of 6 processes that grew the metal, it grew it in 3, but all of those are just old cases with one more dose. In 6 that grew an oxide or a nitride, it grew no metal, but nothing else either. For 7 precursors, its temperatures of decomposition were a mean 219 K from the published ones (42% of the absolute temperature; +162 K with its sign), or 120 K (23%; +40 K) if their carbon can become graphite, against 85 K for guessing their median. Many of the published ones are only upper bounds, and one is disputed. On the old cases, which are no test of the changes, it grew the metal in 19 of the 24 that did (RPBE in 4, and rev-vdW-DF2 in 2 if every adsorbate crowds every other), and wrongly in 3 of the 11 that didn't. It was off by 78 K (16%; +58 K) in 18 lowest reported temperatures of growth, against 47 K for guessing, and by 267 K (50%; +255 K) in 8 of decomposition, or 126 K (24%; +37 K) with graphite, against 86 K. Temperatures outside 50 to 650 °C count as those ends, and without graphite 9 of the 15 precursors didn't decompose below 650 °C. Most of the processes that grew the metal burn the ligands of Ru, Rh or Ir, and none confirms the model's growth from a chloride, or of a silicide or an aluminide. The model also missed our pass mark on published processes for Co, Cu, Ni, Pt, W and four nitrides, with no silicide or aluminide among them. They were listed beforehand, but the model was then changed after runs on closely related cycles, and a few weren't calculated. In rev-vdW-DF2 it grew the metal in 13 of 15 that did (7 if every adsorbate crowds every other, and 4 in RPBE), though two of those were only a Cu precursor's own decomposition. The count stayed at 13 until more of nitrogen's steps were added, which made it 14, but that came after these results had been seen, so the gain is no test. It grew the metal in just 2 of 12 more that had been set aside as poorer tests. It grew a conducting nitride in 2 of 10 that did, and only from 450 °C. Of 28 that gave an oxide, another nitride or nothing, it wrongly grew the conductor in 11 (4 with that crowding), and nothing in 14. With O₂ or O₃ as the only co-reactant, all 12 processes of Co, Cu, Ni and W really gave oxides, but it gave the metal in 7. It was off by a mean 122 K (23% of the absolute temperature; +89 K with its sign) in 11 lowest reported temperatures of growth, most of all on the nitrides, against 79 K for guessing their median. In 11 temperatures of decomposition, many only bounds and none on Cu or Ni, it was off by 264 K (51%; +264 K), or 135 K (26%; +84 K) with graphite, against 66 K. Those figures count as 650 °C the 2 that didn't grow below that, and the 7 that didn't decompose (1 with graphite)."], "members": [{"member": "Ir(100)", "note": "With shared crowding, 0 K. The precursor's own deposition leaves 50 K of rev-vdW-DF2's window if its carbon can also become graphite with no barrier. At 250 °C rev-vdW-DF2 favours solid C after Ir(CH2CHCH2)3, by 0.52 eV an atom; and IrO2 after O3, by 0.47 eV an atom. The model keeps such atoms on top, for another dose to remove, so a real film may be less pure, or that solid. The precursor's carbon has no sink in the model's main runs, so any that stays shuts the face, and limits the growth by assumption. A lack of deposition by the precursor alone, or a window's upper end, is therefore no sign that it's stable. In the other limit, if its carbon can also become graphite with no barrier, which may be too easy, the precursor alone first goes on depositing at 150 °C in rev-vdW-DF2. Only bare C atoms and chains become graphite, so any other fragments can jam the face, and delay that by over 100 K. IrO2 or IrO3 leaves as fast as its vapour pressure in the model allows at 325 to 650 °C in rev-vdW-DF2; 500 to 650 °C in r²SCAN+rVV10; 350 to 650 °C in optB88-vdW. That rate is an upper bound, and the pressure can be several powers of ten off, so any etching, onset or end of growth there is unsure. Up to 400 °C the film is etched as IrO3 in only some functionals (375 to 400 °C in rev-vdW-DF2; 400 °C in optB88-vdW; 50 to 400 °C in RPBE), so that may be their error. At 50 °C that gas's vapour pressure is about 1e-21 Pa in rev-vdW-DF2, 1e-30 Pa in r²SCAN+rVV10, 1e-22 Pa in optB88-vdW and 1e2 Pa in RPBE.", "rev-vdW-DF2": 250.0, "r²SCAN+rVV10": 250.0, "optB88-vdW": 275.0, "RPBE": 0.0}, {"member": "Ir(111)", "note": "With shared crowding, 50 K. The precursor's own deposition leaves 50 K of rev-vdW-DF2's window if its carbon can also become graphite with no barrier. At 275 °C rev-vdW-DF2 favours solid C after Ir(CH2CHCH2)3, by 1.06 eV an atom; and IrO2 after O3, by 1.02 eV an atom. The model keeps such atoms on top, for another dose to remove, so a real film may be less pure, or that solid. As the precursor lands, a ligand already lets go of much of its hold on the metal, so its binding includes that, and its first barriers aren't those of the whole molecule. Whether a search finds such a form is partly chance, and can make similar precursors' binding differ by over 2 eV. The precursor's carbon has no sink in the model's main runs, so any that stays shuts the face, and limits the growth by assumption. A lack of deposition by the precursor alone, or a window's upper end, is therefore no sign that it's stable. In the other limit, if its carbon can also become graphite with no barrier, which may be too easy, the precursor alone first goes on depositing at 200 °C in rev-vdW-DF2. Only bare C atoms and chains become graphite, so any other fragments can jam the face, and delay that by over 100 K. IrO2 or IrO3 leaves as fast as its vapour pressure in the model allows at 325 to 350 and 425 to 650 °C in rev-vdW-DF2; 500 to 650 °C in r²SCAN+rVV10; 325 to 650 °C in optB88-vdW. That rate is an upper bound, and the pressure can be several powers of ten off, so any etching, onset or end of growth there is unsure. Up to 400 °C the film is etched as IrO3 in only some functionals (50 to 400 °C in RPBE), so that may be their error. At 50 °C that gas's vapour pressure is about 1e-21 Pa in rev-vdW-DF2, 1e-30 Pa in r²SCAN+rVV10, 1e-22 Pa in optB88-vdW and 1e2 Pa in RPBE. Near or below the simulated amounts of O*, DFT's layers rebuild the face or react, so their saturation is unsure, and a real face may go on reacting.", "rev-vdW-DF2": 250.0, "r²SCAN+rVV10": 150.0, "optB88-vdW": 250.0, "RPBE": 0.0}, {"member": "Ir(211)", "note": "With shared crowding, 0 K. The precursor's own deposition leaves 50 K of rev-vdW-DF2's window if its carbon can also become graphite with no barrier. At 275 °C rev-vdW-DF2 favours solid C after Ir(CH2CHCH2)3, by 1.13 eV an atom; and IrO2 after O3, by 1.11 eV an atom. The model keeps such atoms on top, for another dose to remove, so a real film may be less pure, or that solid. In the model all sites are alike, and each fragment and top has the best place that was found, so on this face every site can act as the step's edge, and the terraces have no paths of their own. As the precursor lands, a ligand already lets go of much of its hold on the metal, so its binding includes that, and its first barriers aren't those of the whole molecule. Whether a search finds such a form is partly chance, and can make similar precursors' binding differ by over 2 eV. The precursor's carbon has no sink in the model's main runs, so any that stays shuts the face, and limits the growth by assumption. A lack of deposition by the precursor alone, or a window's upper end, is therefore no sign that it's stable. In the other limit, if its carbon can also become graphite with no barrier, which may be too easy, the precursor alone first goes on depositing at 50 °C in rev-vdW-DF2. Only bare C atoms and chains become graphite, so any other fragments can jam the face, and delay that by over 100 K. IrO2 or IrO3 leaves as fast as its vapour pressure in the model allows at 325 and 400 to 650 °C in rev-vdW-DF2; 500 to 650 °C in r²SCAN+rVV10; 325 to 650 °C in optB88-vdW; 75 °C in RPBE. That rate is an upper bound, and the pressure can be several powers of ten off, so any etching, onset or end of growth there is unsure. Growth counts as self-limited at 325 °C in r²SCAN+rVV10; 300 °C in optB88-vdW, though it's unlimited at a lower temperature. Only thresholds tell the two apart, so it may still rise in step with the dose. At 250 °C in rev-vdW-DF2; 250 to 275 °C in r²SCAN+rVV10; 250 °C in optB88-vdW the cycles don't settle, but swing, and their mean is given. Such swings need the model's uniform layer, and may not be real. Up to 400 °C the film is etched as IrO3 in only some functionals (50 to 400 °C in RPBE), so that may be their error. At 50 °C that gas's vapour pressure is about 1e-21 Pa in rev-vdW-DF2, 1e-30 Pa in r²SCAN+rVV10, 1e-22 Pa in optB88-vdW and 1e2 Pa in RPBE. In rev-vdW-DF2 at 50 to 100 and 175 to 475 °C the cycles leave over 1.5 units of adsorbed oxide on each nm². It's crowded by its footprint, a rough rule on which the growth can depend strongly. Near or below the simulated amounts of O*, DFT's layers rebuild the face or react, so their saturation is unsure, and a real face may go on reacting.", "rev-vdW-DF2": 75.0, "r²SCAN+rVV10": 50.0, "optB88-vdW": 50.0, "RPBE": 0.0}], "agreement": {"margin": 25.0, "all methods but RPBE": {"on_each_member's_sign": {"agree": 3, "disagree": 0}, "on_each_pair's_order": {"agree": 2, "disagree": 0, "too_close_to_tell": 1}}, "all methods": {"on_each_member's_sign": {"agree": 0, "disagree": 0, "too_close_to_tell": 3}, "on_each_pair's_order": {"agree": 0, "disagree": 0, "too_close_to_tell": 3}}, "r²SCAN+rVV10 against rev-vdW-DF2": {"on_each_member's_sign": {"agree": 3, "disagree": 0}, "on_each_pair's_order": {"agree": 2, "disagree": 0, "too_close_to_tell": 1}, "mean_difference": -41.7, "mean_absolute_difference_as_percent_of_the_mean_size": 21.7, "mean_absolute_difference_in_changes_between_members_as_percent_of_their_mean_size": 57.1}, "optB88-vdW against rev-vdW-DF2": {"on_each_member's_sign": {"agree": 3, "disagree": 0}, "on_each_pair's_order": {"agree": 2, "disagree": 0, "too_close_to_tell": 1}, "mean_difference": 0.0, "mean_absolute_difference_as_percent_of_the_mean_size": 8.7, "mean_absolute_difference_in_changes_between_members_as_percent_of_their_mean_size": 28.6}, "RPBE against rev-vdW-DF2": {"on_each_member's_sign": {"agree": 0, "disagree": 0, "too_close_to_tell": 3}, "on_each_pair's_order": {"agree": 0, "disagree": 0, "too_close_to_tell": 3}, "mean_difference": -192.0, "mean_absolute_difference_as_percent_of_the_mean_size": 100.0, "mean_absolute_difference_in_changes_between_members_as_percent_of_their_mean_size": 100.0}}}]}